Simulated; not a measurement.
{"series": "Adsorption of compounds of Ti on bare MgO(100)", "what_changes": "the ligands", "about": "These values are gathered from the members' own records, and the series may have further members that aren't given here. A pair of members is compared in the methods that have both. The methods disagree on it if two put it in opposite orders, each by more than any stated margin, and it's otherwise too close to tell if one is within that margin. Signs are counted likewise. A percentage is null where the mean size is within the margin. Agreement between methods doesn't show that they're right.", "quantities": [{"quantity": "adsorption energy, in eV", "methods_and_checks": ["Plane-wave PAW DFT, with one adsorbate in a periodic slab's cell. A learned potential proposed the poses, r²SCAN+rVV10 relaxed the best, and the other functionals took its lowest structure, which they relaxed again on metals and left as it was elsewhere, so another form may be lower in them. Each value is for the lowest structure found in which the adsorbate stays whole, counted from the clean slab and the free adsorbate, and is negative for binding. A member that reacted in every start, or in effect in its lowest structure, is missing. Reactions weren't searched for and no barrier was calculated, so a member with no remark on a lower product may be only metastable too. Members can also differ in their cell, as each one's coverage shows, and unlike surfaces in their slab's thickness and in how fully they're ended."], "members": [{"member": "TiCl4", "note": "0.7 per nm²; Ti bonded to the surface's O at 1.77 Å, with 1 Mg–O bond of the slab opened; its class is unchecked against measurements", "r²SCAN+rVV10": -2.31, "rev-vdW-DF2": -1.89, "RPBE-D3": -2.06, "HSE06-D3": -2.85, "ωB97M-V": -2.41}, {"member": "Ti(NMe2)4", "note": "0.7 per nm²; Ti bonded to the surface's O at 2.19 Å; its class is unchecked against measurements", "r²SCAN+rVV10": -1.24, "rev-vdW-DF2": -0.81, "RPBE-D3": -1.55, "HSE06-D3": -1.65, "ωB97M-V": -1.27}, {"member": "Ti(OiPr)4", "note": "0.6 per nm²; Ti bonded to the surface's O at 1.83 Å; its class is unchecked against measurements", "r²SCAN+rVV10": -2.56, "rev-vdW-DF2": -1.97, "RPBE-D3": -2.45, "HSE06-D3": -3.03, "ωB97M-V": -2.6}], "agreement": {"margin": 0.05, "all methods": {"on_each_member's_sign": {"agree": 3, "disagree": 0}, "on_each_pair's_order": {"agree": 3, "disagree": 0}}, "rev-vdW-DF2 against r²SCAN+rVV10": {"on_each_member's_sign": {"agree": 3, "disagree": 0}, "on_each_pair's_order": {"agree": 3, "disagree": 0}, "mean_difference": 0.48, "mean_absolute_difference_as_percent_of_the_mean_size": 23.6, "mean_absolute_difference_in_changes_between_members_as_percent_of_their_mean_size": 12.9}, "RPBE-D3 against r²SCAN+rVV10": {"on_each_member's_sign": {"agree": 3, "disagree": 0}, "on_each_pair's_order": {"agree": 3, "disagree": 0}, "mean_difference": 0.0167, "mean_absolute_difference_as_percent_of_the_mean_size": 11.0, "mean_absolute_difference_in_changes_between_members_as_percent_of_their_mean_size": 42.4}, "HSE06-D3 against r²SCAN+rVV10": {"on_each_member's_sign": {"agree": 3, "disagree": 0}, "on_each_pair's_order": {"agree": 3, "disagree": 0}, "mean_difference": -0.473, "mean_absolute_difference_as_percent_of_the_mean_size": 23.2, "mean_absolute_difference_in_changes_between_members_as_percent_of_their_mean_size": 9.8}, "ωB97M-V against r²SCAN+rVV10": {"on_each_member's_sign": {"agree": 3, "disagree": 0}, "on_each_pair's_order": {"agree": 3, "disagree": 0}, "mean_difference": -0.0567, "mean_absolute_difference_as_percent_of_the_mean_size": 2.8, "mean_absolute_difference_in_changes_between_members_as_percent_of_their_mean_size": 5.3}}}]}